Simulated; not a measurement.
{"material": "P6/mmm BaAg₅(0001) on Fd-3m CoCr₂O₄(111)", "family": "metals on semiconductors and insulators", "design": {"substrate": "CoCr2O4", "film": "BaAg5", "fit": 1}, "method": "One abrupt interface between two stoichiometric slabs in vacuum, at 0 K, with the film strained to the substrate. Indices are on the axes of each space group's standard setting. Each crystal was relaxed beforehand in r²SCAN+rVV10 in VASP. The learned potential PET-MAD ranked its faces and endings, and with D3 chose the arrangement, and but for magnetic metals and some other magnets set the film's thinning and inner displacements and each slab's far face, which DFT holds as they are. r²SCAN+rVV10 in our DFT code (PAW, 480 eV, dipole correction) relaxed up to 6 Å on each side of the interface, and the same atoms of each slab alone, for up to three pairs of endings. The values are those of the pair with the highest work of separation less the cost of its two cuts, which is the potential's less what the bare slabs gain in DFT. Band edges are those of the unstrained bulk crystals in HSE06, plus any spin–orbit shift from r²SCAN in VASP, lined up by the atoms' potentials in each slab's middle, and followed to the interface along any field there.", "check_against_measurements": {"summary": "The barriers were compared with published measurements on 249 pairs, whatever face was measured and with a pair's two barriers related by its measured gap, and were 0.45 eV off for electrons and 0.53 for holes (root mean square), with the largest misses on wide gaps. Their differences between two substrates under one metal beat predicting none, though for electrons only narrowly without the gaps of over 5 eV, but those between two metals on one substrate didn't: they were 0.44 eV off against 0.38, though 70% of those measured at 0.2 eV or more had the right sign. The works were compared with those of 62 pairs, mostly from liquid drops on ceramics or glass and then raised by 28% (the median by which the solid metals' calculated surface energies exceed their liquids' measured surface tensions), and were 0.76 J/m² too high on average, most of all on nitrides, SiC and diamond, and their differences were worse than predicting none (1.04 against 0.54 J/m²). The dipole is unchecked. Where two metals' barriers were calculated to differ by 0.65 eV or more, the measured difference was typically a third of that, so a ranking of metals is the calculation's, and may not hold in real contacts. The 25 electron barriers that were calculated at 0.6 eV or less, with 1.5 eV or more for holes, were 0.5 eV too low on average. About a fifth of the library was added after this comparison: most of its magnets, ordered alloys and semimetals, every crystal of over 24 atoms, and those with Pr, Nd or a noble gas. Eleven electron barriers with those metals, seven of them Cr's, were then 0.77 eV off, or 0.43 without Cr on BN, which was 2.2 eV too low. Three more were stopped unfinished.", "properties": {"electron barrier": {"bar": "missed, with an error in a change of substrate of 0.63 eV, against a bar of 0.40 and 1.31 for predicting no change", "least_change_taken_as_resolved": "0.65 eV"}, "hole barrier": {"bar": "missed, with an error in a change of substrate of 0.80 eV, against a bar of 0.40 and 1.71 for predicting no change", "least_change_taken_as_resolved": "0.8 eV"}}, "failed": {"a barrier's change between two metals on one substrate": "an error of 0.44 eV, against a bar of 0.40 and 0.38 for predicting no change", "work of separation": "an error in a change of 1.04 J/m², against a bar of 0.45 and 0.54 for predicting no change"}}, "known_limit": "Against measurements of liquid metals on crystals with a gap, this method's works of separation did worse than predicting no change. They are those of ideal, clean faces, and can be many times the measured ones, above all on diamond, SiC and nitrides. Our DFT code often warns that a k-mesh, which is shifted off Γ, lacks the crystal's symmetry. For 107 bulk crystals with that warning, the HSE06 gaps were within 0.1 eV of VASP's. Its effect on the slabs is untested.", "warnings": ["HSE06 can miss a magnet's gap by over 1 eV. It makes those of iron(III)'s and chromium(III)'s oxides too wide, and those of manganese(II)'s compounds too narrow.", "Nothing tests how far the two crystals would react in time, or whether this interface could be grown. Other faces, endings or oxygen contents can give very different values."], "caution": "Some of these results are doubtful; see the notes after them.", "substrate": {"formula": "CoCr2O4", "space_group": "Fd-3m", "lattice_lengths_A": [8.302, 8.302, 8.302], "face": "(111)", "cells_in_the_ending": 2, "outer_planes_before_relaxing": "O, Co at 0.7 Å, Cr at 1.3 Å, Co at 1.8 Å", "on_the_relaxed_bare_face": "each element's outermost atom lies at a depth of 0.0 Å for O, 1.1 Å for Cr and 1.2 Å for Co", "hse06_gap_eV": 3.85, "r2scan_rvv10_gap_without_spin_orbit_coupling_eV": 1.65, "spin_orbit_coupling_included": false, "bare_ionisation_energy_eV": 6.65, "bare_electron_affinity_eV": 2.79}, "film": {"formula": "BaAg5", "space_group": "P6/mmm", "lattice_lengths_A": [5.825, 5.825, 4.541], "face": "(0001)", "cells_in_the_ending": 1, "outer_planes_before_relaxing": "BaAg₂, Ag₃ at 2.3 Å", "on_the_relaxed_bare_face": "each element's outermost atom lies at a depth of 0.0 Å for Ba and 0.2 Å for Ag", "note": "The lattice lengths are the unstrained crystal's, and the bare levels the strained film's.", "bare_work_function_eV": 3.04}, "fit": "2 cells of BaAg₅(0001) on 2 of CoCr₂O₄(111), with [11-20] along [10-1], in 59.7 Å² and 148 atoms; the film is strained by +0.8% and +0.8% in the plane and −0.6% along its normal", "values": {"electron_barrier_eV": 2.05, "hole_barrier_eV": 1.8, "work_of_separation_J_per_m2": 1.65, "shortest_distance_across_A": 2.43, "interface_dipole_eV": -1.8}, "standard_errors": {}, "definitions": {"electron_barrier_eV": "The substrate's conduction edge less the Fermi level.", "hole_barrier_eV": "The Fermi level less the substrate's valence edge.", "work_of_separation_J_per_m2": "The energy to part the interface into two relaxed slabs, with the film still strained.", "shortest_distance_across_A": "The shortest distance between an atom of the substrate and one of the film.", "interface_dipole_eV": "How far joining raises the film's levels against the substrate's, from where a common vacuum level puts them."}, "search": ["the learned potential PET-MAD, with D3's dispersion, relaxed 32 placings of 4 pairs of endings, and has a work of separation of 1.76 J/m² for this one", "CoCr₂O₄(111) is made neutral by a partly filled outer plane, and ends, before relaxing and in 2 cells of its face, in O, Co at 0.7 Å, Cr at 1.3 Å, Co at 1.8 Å", "BaAg₅ ends, before relaxing and in one cell of its face, in BaAg₂, Ag₃ at 2.3 Å", "the potential has no spin, and was given Zn in place of Co and Ga in place of Cr"], "other_endings": ["in the same DFT with CoCr₂O₄ ending in O, Cr at 1.3 Å, Co₂ at 1.8 Å, O₇ at 2.5 Å, which ranks 0.10 J/m² behind: electron barrier 2.11 eV, hole barrier 1.75 eV, dipole −1.86 eV and work of separation 1.55 J/m², with a bare ionisation energy of 6.65 eV for CoCr₂O₄ and Ag–O nearest across (its joined cell's furthest atom, of O, moved 4.43 Å; less sure, for states deep in a bare slab's gap, a rearranged joined cell, a rearranged bare slab and the start of a reaction or of mixing)", "in the same DFT with CoCr₂O₄ ending in O, Cr at 1.3 Å, Co₂ at 1.8 Å, O₇ at 2.5 Å and BaAg₅ ending in Ag₃, BaAg₂ at 2.3 Å, which ranks 0.34 J/m² behind: electron barrier 2.05 eV, hole barrier 1.80 eV, dipole −0.73 eV and work of separation 1.32 J/m², with a bare ionisation energy of 6.65 eV for CoCr₂O₄, a bare work function of 4.11 eV for BaAg₅ and Ag–O nearest across (its joined cell's furthest atom, of O, moved 0.70 Å; less sure, for states deep in a bare slab's gap and a rearranged bare slab)"], "bonding": "shortest distance across 2.43 Å (Ba–O, the film's atom first); contacts within 1.17 times their covalent radii and 0.7 Å of both atoms' shortest: Ba–O 6.7 per nm² at 2.43–2.59 Å, Ag–Co 6.7 per nm² at 2.58–2.85 Å, Ag–Cr 1.7 per nm² at 2.59 Å", "magnetism": ["bulk CoCr₂O₄ is ferrimagnetic, with 2.6 µB on Co (opposed) and 2.8 µB on Cr and 3.0 µB for each formula unit, which came lowest from 7 collinear starts in VASP's r²SCAN before it was relaxed, by 5 meV for each magnetic atom; longer and non-collinear orders weren't tried, and the real crystal's may differ", "in our DFT code's spheres, which differ from VASP's, its magnetic atoms nearest the interface have 2.4 µB on Cr and 2.1 µB on Co, against 2.2 µB on Cr and 2.3 µB on Co at the bare face; inside the slab they have 2.4 µB on Cr and 2.4 µB on Co", "with spins started as in the bulk, the joined cell has 49.6 µB, and its parts 48.0"], "moments_of_the_structures_atoms_bohr_magnetons": [-0.13, -2.28, 2.17, -2.3, -0.05, -0.05, -0.06, -0.05, -0.09, 0.02, 0.04, 2.38, 2.33, 2.3, 2.31, 2.32, 2.37, -0.03, 0.0, -0.02, -0.04, -0.03, -0.04, -0.05, -0.04, -2.39, -2.37, 2.38, 2.4, -2.38, -2.38, -0.03, -0.03, -0.03, -0.04, -0.03, -0.04, -0.03, -0.04, 2.42, 2.42, 2.41, 2.41, 2.41, 2.41, -0.03, -0.03, -0.03, -0.03, -0.03, -0.03, -0.03, -0.03, -2.38, -2.38, 2.41, 2.41, -2.38, -2.38, -0.03, -0.03, -0.03, -0.03, -0.03, -0.03, -0.03, -0.03, 2.41, 2.41, 2.41, 2.41, 2.41, 2.41, -0.03, -0.03, -0.03, -0.03, -0.03, -0.03, -0.03, -0.03, -2.38, -2.37, 2.41, 2.39, -2.39, -2.38, -0.03, -0.03, -0.04, -0.03, -0.03, -0.02, -0.04, -0.03, 2.29, 2.49, 2.44, 2.36, 2.38, 2.4, 0.03, -0.03, 0.01, -0.09, -0.03, -0.03, 0.0, -2.21, 2.39, -2.12, -0.1, 0.0, 0.0, 0.0, 0.0, -0.0, 0.0, 0.0, -0.0, 0.0, -0.0, -0.0, -0.0, -0.0, 0.0, -0.0, 0.01, 0.01, -0.01, 0.0, 0.0, -0.0, 0.0, -0.0, 0.0, 0.0, 0.0, 0.0, 0.0, 0.0, -0.0, 0.0, 0.0, 0.0, 0.02, 0.0, 0.0], "structure": {"cell_A": [[5.871, 0.0, 0.0], [0.0, 10.168, 0.0], [0.0, 0.0, 48.0]], "symbols": "O Co Cr Co O O O O O O O Cr Cr Cr Cr Cr Cr O O O O O O O O Co Co Cr Cr Co Co O O O O O O O O Cr Cr Cr Cr Cr Cr O O O O O O O O Co Co Cr Cr Co Co O O O O O O O O Cr Cr Cr Cr Cr Cr O O O O O O O O Co Co Cr Cr Co Co O O O O O O O O Cr Cr Cr Cr Cr Cr O O O O O O O Co Cr Co O Ag Ag Ag Ba Ag Ag Ag Ag Ag Ba Ag Ag Ag Ag Ag Ba Ag Ag Ag Ag Ag Ba Ag Ag Ag Ag Ag Ba Ag Ag Ag Ag Ag Ba Ag Ag", "substrate_atoms": 112, "positions_from_the_learned_potential_A": [[2.19, 3.09, 7.27], [1.74, 4.46, 8.48], [2.87, 2.01, 8.49], [5.84, 0.05, 9.31], [4.24, 1.07, 9.43], [1.62, 0.98, 9.58], [2.97, 3.37, 9.84], [1.3, 5.91, 9.6], [0.02, 8.4, 9.67], [0.11, 3.47, 9.83], [3.04, 8.52, 9.74], [1.52, 2.58, 10.9], [4.47, 2.66, 10.77], [0.23, 5.07, 10.9], [4.49, 7.84, 10.81], [1.55, 7.59, 10.48], [2.91, 0.01, 10.74], [3.0, 1.67, 11.8], [5.84, 6.78, 11.72], [4.62, 4.23, 11.96], [1.42, 4.16, 12.09], [0.02, 1.86, 11.93], [1.61, 9.26, 11.9], [4.29, 9.35, 11.97], [2.98, 6.97, 11.84], [3.03, 5.17, 12.58], [0.06, 0.01, 12.61], [0.01, 3.39, 13.23], [2.9, 8.48, 13.15], [5.87, 6.78, 13.74], [2.94, 1.68, 13.77], [1.34, 2.62, 14.44], [4.53, 2.62, 14.44], [0.0, 4.94, 14.44], [4.27, 7.7, 14.44], [1.6, 7.7, 14.44], [2.94, 10.02, 14.44], [2.94, 5.08, 14.55], [0.0, 0.0, 14.55], [4.4, 4.24, 15.59], [1.47, 4.24, 15.59], [2.94, 6.78, 15.59], [1.47, 9.32, 15.59], [4.4, 9.32, 15.59], [0.0, 1.69, 15.59], [0.0, 3.39, 16.63], [2.94, 8.47, 16.63], [1.6, 5.86, 16.74], [4.27, 5.86, 16.74], [2.94, 3.54, 16.74], [4.53, 0.77, 16.74], [1.34, 0.77, 16.74], [0.0, 8.62, 16.74], [0.0, 6.78, 17.39], [2.94, 1.69, 17.39], [2.94, 5.08, 17.99], [0.0, 0.0, 17.99], [2.94, 8.47, 18.59], [0.0, 3.39, 18.59], [4.27, 4.31, 19.24], [1.6, 4.31, 19.24], [2.94, 6.63, 19.24], [1.34, 9.4, 19.24], [4.53, 9.4, 19.24], [0.0, 1.55, 19.24], [0.0, 6.78, 19.34], [2.94, 1.69, 19.34], [1.47, 5.93, 20.38], [4.4, 5.93, 20.38], [0.0, 8.47, 20.38], [4.4, 0.85, 20.38], [1.47, 0.85, 20.38], [2.94, 3.39, 20.38], [2.94, 5.08, 21.43], [0.0, 0.0, 21.43], [4.53, 7.55, 21.53], [1.34, 7.55, 21.53], [0.0, 5.23, 21.53], [1.6, 2.47, 21.53], [4.27, 2.47, 21.53], [2.94, 0.15, 21.53], [2.93, 8.47, 22.18], [0.0, 3.4, 22.15], [5.84, 6.78, 22.78], [2.95, 1.69, 22.74], [0.1, 10.11, 23.38], [2.99, 5.07, 23.36], [1.33, 5.92, 23.98], [4.54, 6.02, 24.09], [0.05, 8.29, 24.12], [4.36, 0.94, 23.96], [1.7, 0.87, 24.07], [2.97, 3.22, 24.04], [2.88, 8.49, 24.19], [0.02, 3.39, 24.13], [4.4, 7.64, 25.36], [1.54, 7.42, 25.1], [3.16, 0.02, 25.11], [1.51, 2.52, 25.14], [4.46, 2.52, 25.12], [5.87, 5.07, 25.17], [0.06, 6.81, 26.27], [2.97, 1.7, 26.22], [4.21, 9.27, 26.31], [2.89, 6.87, 26.29], [4.59, 4.16, 26.4], [1.33, 4.17, 26.32], [0.07, 1.79, 26.21], [2.95, 5.1, 27.04], [0.0, 3.17, 27.49], [2.9, 2.28, 28.13], [4.72, 2.2, 28.66], [4.76, 3.66, 40.73], [3.29, 6.2, 40.73], [1.82, 3.66, 40.73], [0.36, 6.2, 38.65], [0.36, 2.81, 38.5], [3.3, 4.51, 38.5], [4.76, 3.66, 36.27], [3.3, 6.2, 36.27], [1.83, 3.66, 36.27], [0.41, 6.21, 33.94], [0.26, 2.79, 34.02], [3.45, 4.55, 34.05], [4.85, 3.7, 31.63], [3.38, 6.25, 31.81], [1.91, 3.75, 32.02], [0.12, 6.21, 28.75], [1.02, 2.76, 29.76], [3.01, 4.73, 29.59], [1.83, 8.74, 40.73], [0.36, 1.12, 40.73], [4.76, 8.74, 40.73], [3.3, 1.12, 38.65], [3.3, 7.9, 38.5], [0.36, 9.59, 38.5], [1.83, 8.74, 36.27], [0.36, 1.11, 36.27], [4.76, 8.74, 36.27], [3.22, 1.11, 33.89], [3.31, 7.94, 34.0], [0.28, 9.54, 34.0], [1.63, 8.63, 31.71], [0.33, 1.04, 31.79], [4.65, 8.83, 31.57], [5.72, 10.12, 28.03], [3.04, 7.79, 29.47], [2.8, 0.53, 30.26]], "relaxed_positions_A": [[2.19, 3.09, 7.27], [1.74, 4.46, 8.48], [2.87, 2.01, 8.49], [5.84, 0.05, 9.31], [4.24, 1.07, 9.43], [1.62, 0.98, 9.58], [2.97, 3.37, 9.84], [1.3, 5.91, 9.6], [0.02, 8.4, 9.67], [0.11, 3.47, 9.83], [3.04, 8.52, 9.74], [1.52, 2.58, 10.9], [4.47, 2.66, 10.77], [0.23, 5.07, 10.9], [4.49, 7.84, 10.81], [1.55, 7.59, 10.48], [2.91, 0.01, 10.74], [3.0, 1.67, 11.8], [5.84, 6.78, 11.72], [4.62, 4.23, 11.96], [1.42, 4.16, 12.09], [0.02, 1.86, 11.93], [1.61, 9.26, 11.9], [4.29, 9.35, 11.97], [2.98, 6.97, 11.84], [3.03, 5.17, 12.58], [0.06, 0.01, 12.61], [0.01, 3.39, 13.23], [2.9, 8.48, 13.15], [5.87, 6.78, 13.74], [2.94, 1.68, 13.77], [1.34, 2.62, 14.44], [4.53, 2.62, 14.44], [0.0, 4.94, 14.44], [4.27, 7.7, 14.44], [1.6, 7.7, 14.44], [2.94, 10.02, 14.44], [2.94, 5.08, 14.55], [0.0, 0.0, 14.55], [4.4, 4.24, 15.59], [1.47, 4.24, 15.59], [2.94, 6.78, 15.59], [1.47, 9.32, 15.59], [4.4, 9.32, 15.59], [0.0, 1.69, 15.59], [0.0, 3.39, 16.63], [2.94, 8.47, 16.63], [1.6, 5.86, 16.74], [4.27, 5.86, 16.74], [2.94, 3.54, 16.74], [4.53, 0.77, 16.74], [1.34, 0.77, 16.74], [0.0, 8.62, 16.74], [0.0, 6.78, 17.39], [2.94, 1.69, 17.39], [2.94, 5.08, 17.99], [0.0, 0.0, 17.99], [2.94, 8.47, 18.59], [0.0, 3.39, 18.59], [4.27, 4.31, 19.24], [1.6, 4.31, 19.24], [2.94, 6.63, 19.24], [1.34, 9.4, 19.24], [4.53, 9.4, 19.24], [0.0, 1.55, 19.24], [0.0, 6.78, 19.34], [2.94, 1.69, 19.34], [1.47, 5.93, 20.38], [4.4, 5.93, 20.38], [0.0, 8.47, 20.38], [4.4, 0.85, 20.38], [1.47, 0.85, 20.38], [2.94, 3.39, 20.38], [2.94, 5.08, 21.43], [0.0, 0.0, 21.43], [4.53, 7.55, 21.53], [1.34, 7.55, 21.53], [0.0, 5.23, 21.53], [1.6, 2.47, 21.53], [4.27, 2.47, 21.53], [2.94, 0.15, 21.53], [2.94, 8.47, 22.2], [0.0, 3.39, 22.16], [5.86, 6.79, 22.8], [2.94, 1.68, 22.77], [0.02, 10.13, 23.4], [2.94, 5.09, 23.38], [1.32, 5.97, 24.02], [4.54, 6.0, 24.04], [-0.0, 8.3, 24.08], [4.28, 0.91, 24.0], [1.62, 0.91, 24.03], [2.95, 3.24, 24.01], [2.91, 8.45, 24.17], [0.01, 3.39, 24.11], [4.37, 7.61, 25.28], [1.5, 7.56, 25.19], [2.99, -0.04, 25.19], [1.48, 2.53, 25.13], [4.42, 2.51, 25.12], [5.86, 5.07, 25.17], [0.01, 6.77, 26.26], [2.94, 1.72, 26.21], [4.23, 9.22, 26.28], [2.9, 6.79, 26.26], [4.55, 4.11, 26.32], [1.28, 4.15, 26.35], [0.04, 1.8, 26.19], [2.95, 5.01, 26.86], [-0.05, 3.14, 27.52], [2.99, 2.42, 28.05], [4.71, 2.06, 28.57], [4.77, 3.65, 40.68], [3.3, 6.2, 40.68], [1.84, 3.65, 40.68], [0.37, 6.19, 38.61], [0.37, 2.81, 38.45], [3.31, 4.5, 38.46], [4.78, 3.65, 36.22], [3.31, 6.19, 36.22], [1.84, 3.65, 36.22], [0.43, 6.23, 33.87], [0.27, 2.79, 33.97], [3.47, 4.55, 34.01], [4.89, 3.74, 31.59], [3.42, 6.26, 31.74], [1.9, 3.85, 31.98], [0.23, 6.24, 28.7], [1.1, 2.68, 29.79], [3.11, 4.7, 29.5], [1.84, 8.74, 40.68], [0.37, 1.11, 40.68], [4.77, 8.74, 40.68], [3.31, 1.11, 38.61], [3.31, 7.89, 38.45], [0.38, 9.59, 38.46], [1.84, 8.73, 36.22], [0.37, 1.11, 36.22], [4.78, 8.73, 36.22], [3.22, 1.13, 33.77], [3.33, 7.94, 33.96], [0.29, 9.55, 33.97], [1.71, 8.69, 31.68], [0.3, 1.03, 31.75], [4.68, 8.81, 31.58], [5.85, 10.03, 27.9], [3.13, 7.81, 29.45], [2.93, 0.53, 30.18]], "largest_force_eV_per_A": 0.059}, "notes_on_the_results": {"warnings": ["Alone, the slab of CoCr₂O₄ has states deep in its gap, as a face that isn't fully reconstructed does. Its bare levels, the dipole and the work may therefore be far from a real surface's, and so may the line-up where the crystals hardly bond.", "The joined cell has rearranged, moving an atom of Ba in BaAg₅ by 3.2 Å, and another search could end elsewhere.", "Alone, the slab of CoCr₂O₄ has rearranged, moving an atom of Co by 2.2 Å. Its bare levels are that slab's, and the work is measured against it."]}, "run_times": ["structure search with the learned potential PET-MAD and D3 (148 atoms): 516 s on 16 vCPUs (AMD EPYC).", "r²SCAN+rVV10 potentials and edges of a bulk crystal in our DFT code (14 atoms): 11 s on 16 vCPUs (AMD EPYC).", "HSE06 band edges of a bulk crystal in our DFT code (14 atoms): 33 s on 16 vCPUs (AMD EPYC).", "r²SCAN+rVV10 relaxation of a slab in our DFT code, 11 runs (36 to 148 atoms): 46 to 4,457 s each on 16 vCPUs (AMD EPYC, Intel Xeon).", "r²SCAN+rVV10 single point of a slab in our DFT code, 5 runs (112 to 148 atoms): 448 to 1,435 s each on 60 vCPUs (AMD EPYC, Intel Xeon).", "r²SCAN+rVV10 single point of a slab in our DFT code, 2 runs (36 atoms): 41 s each on 16 vCPUs (AMD EPYC)."]}